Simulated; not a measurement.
{"series": "Reactions with SiH4 in the gas: silylation, by its H–SiH3, at a precursor's I", "what_changes": "the precursor, which may be a fragment of one or the product of its earlier exchanges, and may never have been made", "about": "These values are gathered from the members' own records, and the series may have further members that aren't given here. A pair of members is compared in the methods that have both. The methods disagree on it if two put it in opposite orders, each by more than any stated margin, and it's otherwise too close to tell if one is within that margin. Signs are counted likewise. A percentage is null where the mean size is within the margin. Agreement between methods doesn't show that they're right.", "quantities": [{"quantity": "the reaction's enthalpy at 298 K, in kJ/mol", "methods_and_checks": ["Single points in def2-TZVPD in PySCF, on ωB97X-D3(BJ) structures (or in a few cases ωB97X-V's) that the learned potential OrbMol-v2 proposed, with harmonic thermal terms. Each is one reaction of free molecules in the gas, which was listed by rule, and the pair may react faster in another way. Against measurements on small molecules, ωB97M-V missed three of our five marks. Its reaction enthalpies are off by 7 kJ/mol on average (8%) in 27 cases with no transition metal, which passed, and by 20 (24%) in 14 with one, which missed. Its 16 rates of abstraction are off threefold on average, which passed. Its 12 other rates are off twentyfold, and their changes between like cases by 106%, which missed. The worst are its only two of transition metals: Ti(NMe2)4 with NH3 is ten million times too slow, for no known reason, and Fe(CO)4 with H2, which changes spin, 20,000 times too fast. Its 20 activation energies are off by 7 kJ/mol (42%), which missed. In that order CCSD(T), which lacks that Ti case, is off by 6%, 16%, elevenfold, eightfold and 21%. Four more cases have no calculated rate. Nearly all the rates are of silanes and germanes, and none is of Mo, W, Ru, Rh or Ir, nor of an exchange between centres, a silylation, an addition to an oxo or a transfer of O."], "members": [{"member": "CuI + SiH4 → Cu(SiH3) + HI", "ωB97M-V": 106.7, "PW6B95-D3(BJ)": 102.7, "PBE0-D3(BJ)": 98.7, "r²SCAN-D4": 90.5}, {"member": "HfI4 + SiH4 → Hf(SiH3)I3 + HI", "ωB97M-V": 186.6, "PW6B95-D3(BJ)": 189.0, "PBE0-D3(BJ)": 181.8, "r²SCAN-D4": 188.3}, {"member": "MoI4 + SiH4 → Mo(SiH3)I3 + HI (MoI4 as a triplet) (Mo(SiH3)I3 as a triplet)", "ωB97M-V": 91.5, "PW6B95-D3(BJ)": 105.5, "PBE0-D3(BJ)": 98.0, "r²SCAN-D4": 108.7}, {"member": "MoO2I2 + SiH4 → MoO2(SiH3)I + HI", "note": "Its own record has doubts.", "ωB97M-V": 107.3, "PW6B95-D3(BJ)": 116.5, "PBE0-D3(BJ)": 111.9, "r²SCAN-D4": 123.6}, {"member": "NbI5 + SiH4 → Nb(SiH3)I4 + HI", "ωB97M-V": 67.1, "PW6B95-D3(BJ)": 83.6, "PBE0-D3(BJ)": 75.8, "r²SCAN-D4": 88.5}, {"member": "SiH2I2 + SiH4 → SiH3SiH2I + HI", "ωB97M-V": 75.9, "PW6B95-D3(BJ)": 73.6, "PBE0-D3(BJ)": 67.5, "r²SCAN-D4": 71.6}, {"member": "SiH3I + SiH4 → Si2H6 + HI", "ωB97M-V": 79.2, "PW6B95-D3(BJ)": 75.7, "PBE0-D3(BJ)": 70.1, "r²SCAN-D4": 73.4}, {"member": "TaI5 + SiH4 → Ta(SiH3)I4 + HI", "ωB97M-V": 92.1, "PW6B95-D3(BJ)": 102.4, "PBE0-D3(BJ)": 94.2, "r²SCAN-D4": 102.7}, {"member": "TiI4 + SiH4 → Ti(SiH3)I3 + HI", "note": "Its own record has doubts.", "ωB97M-V": 135.8, "PBE0-D3(BJ)": 149.9, "r²SCAN-D4": 167.9}], "agreement": {"margin": 4.0, "all methods": {"on_each_member's_sign": {"agree": 9, "disagree": 0}, "on_each_pair's_order": {"agree": 28, "disagree": 4, "too_close_to_tell": 4}}, "PBE0-D3(BJ) against ωB97M-V": {"on_each_member's_sign": {"agree": 9, "disagree": 0}, "on_each_pair's_order": {"agree": 30, "disagree": 2, "too_close_to_tell": 4}, "mean_difference": 0.633, "mean_absolute_difference_as_percent_of_the_mean_size": 7.0, "mean_absolute_difference_in_changes_between_members_as_percent_of_their_mean_size": 25.0}, "r²SCAN-D4 against ωB97M-V": {"on_each_member's_sign": {"agree": 9, "disagree": 0}, "on_each_pair's_order": {"agree": 28, "disagree": 4, "too_close_to_tell": 4}, "mean_difference": 8.11, "mean_absolute_difference_as_percent_of_the_mean_size": 13.3, "mean_absolute_difference_in_changes_between_members_as_percent_of_their_mean_size": 45.6}, "PW6B95-D3(BJ) against ωB97M-V": {"on_each_member's_sign": {"agree": 8, "disagree": 0}, "on_each_pair's_order": {"agree": 21, "disagree": 2, "too_close_to_tell": 5}, "mean_difference": 5.33, "mean_absolute_difference_as_percent_of_the_mean_size": 7.7, "mean_absolute_difference_in_changes_between_members_as_percent_of_their_mean_size": 25.6}}}, {"quantity": "the enthalpy of the fastest path's highest saddle over the free reactants at 298 K, in kJ/mol", "methods_and_checks": ["Single points in def2-TZVPD in PySCF, on ωB97X-D3(BJ) structures (or in a few cases ωB97X-V's) that the learned potential OrbMol-v2 proposed, with harmonic thermal terms. Each is one reaction of free molecules in the gas, which was listed by rule, and the pair may react faster in another way. Against measurements on small molecules, ωB97M-V missed three of our five marks. Its reaction enthalpies are off by 7 kJ/mol on average (8%) in 27 cases with no transition metal, which passed, and by 20 (24%) in 14 with one, which missed. Its 16 rates of abstraction are off threefold on average, which passed. Its 12 other rates are off twentyfold, and their changes between like cases by 106%, which missed. The worst are its only two of transition metals: Ti(NMe2)4 with NH3 is ten million times too slow, for no known reason, and Fe(CO)4 with H2, which changes spin, 20,000 times too fast. Its 20 activation energies are off by 7 kJ/mol (42%), which missed. In that order CCSD(T), which lacks that Ti case, is off by 6%, 16%, elevenfold, eightfold and 21%. Four more cases have no calculated rate. Nearly all the rates are of silanes and germanes, and none is of Mo, W, Ru, Rh or Ir, nor of an exchange between centres, a silylation, an addition to an oxo or a transfer of O."], "members": [{"member": "CuI + SiH4 → Cu(SiH3) + HI", "ωB97M-V": 92.6, "PW6B95-D3(BJ)": 79.3, "PBE0-D3(BJ)": 62.9, "r²SCAN-D4": 22.3}, {"member": "HfI4 + SiH4 → Hf(SiH3)I3 + HI", "ωB97M-V": 198.7, "PW6B95-D3(BJ)": 187.7, "PBE0-D3(BJ)": 177.0, "r²SCAN-D4": 191.0}, {"member": "MoI4 + SiH4 → Mo(SiH3)I3 + HI (MoI4 as a triplet) (Mo(SiH3)I3 as a triplet)", "ωB97M-V": 123.3, "PW6B95-D3(BJ)": 122.0, "PBE0-D3(BJ)": 113.2, "r²SCAN-D4": 133.1}, {"member": "MoO2I2 + SiH4 → MoO2(SiH3)I + HI", "note": "Its own record has doubts.", "ωB97M-V": 155.8, "PW6B95-D3(BJ)": 150.7, "PBE0-D3(BJ)": 140.5, "r²SCAN-D4": 152.5}, {"member": "NbI5 + SiH4 → Nb(SiH3)I4 + HI", "ωB97M-V": 84.1, "PW6B95-D3(BJ)": 81.1, "PBE0-D3(BJ)": 73.7, "r²SCAN-D4": 90.8}, {"member": "SiH2I2 + SiH4 → SiH3SiH2I + HI", "ωB97M-V": 206.3, "PW6B95-D3(BJ)": 186.2, "PBE0-D3(BJ)": 173.3, "r²SCAN-D4": 176.0}, {"member": "SiH3I + SiH4 → Si2H6 + HI", "ωB97M-V": 218.7, "PW6B95-D3(BJ)": 202.7, "PBE0-D3(BJ)": 189.4, "r²SCAN-D4": 190.3}, {"member": "TaI5 + SiH4 → Ta(SiH3)I4 + HI", "ωB97M-V": 104.2, "PW6B95-D3(BJ)": 98.7, "PBE0-D3(BJ)": 90.8, "r²SCAN-D4": 104.6}, {"member": "TiI4 + SiH4 → Ti(SiH3)I3 + HI", "note": "Its own record has doubts.", "ωB97M-V": 181.0, "PBE0-D3(BJ)": 170.2, "r²SCAN-D4": 193.0}], "agreement": {"margin": 4.0, "all methods": {"on_each_member's_sign": {"agree": 9, "disagree": 0}, "on_each_pair's_order": {"agree": 30, "disagree": 3, "too_close_to_tell": 3}}, "PBE0-D3(BJ) against ωB97M-V": {"on_each_member's_sign": {"agree": 9, "disagree": 0}, "on_each_pair's_order": {"agree": 33, "disagree": 1, "too_close_to_tell": 2}, "mean_difference": -19.3, "mean_absolute_difference_as_percent_of_the_mean_size": 12.7, "mean_absolute_difference_in_changes_between_members_as_percent_of_their_mean_size": 17.3}, "r²SCAN-D4 against ωB97M-V": {"on_each_member's_sign": {"agree": 9, "disagree": 0}, "on_each_pair's_order": {"agree": 30, "disagree": 3, "too_close_to_tell": 3}, "mean_difference": -12.3, "mean_absolute_difference_as_percent_of_the_mean_size": 12.4, "mean_absolute_difference_in_changes_between_members_as_percent_of_their_mean_size": 46.9}, "PW6B95-D3(BJ) against ωB97M-V": {"on_each_member's_sign": {"agree": 8, "disagree": 0}, "on_each_pair's_order": {"agree": 26, "disagree": 0, "too_close_to_tell": 2}, "mean_difference": -9.41, "mean_absolute_difference_as_percent_of_the_mean_size": 6.4, "mean_absolute_difference_in_changes_between_members_as_percent_of_their_mean_size": 12.4}}}]}